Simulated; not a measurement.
{"material": "Fd-3m La₂Zr₂O₇(110) on R-3m SnSb₂Te₄(0001)", "family": "junctions of semiconductors and insulators", "design": {"substrate": "SnSb2Te4", "film": "La2Zr2O7", "fit": 1}, "method": "One abrupt interface between two stoichiometric slabs in vacuum, at 0 K, with the film strained to the substrate. Indices are on the axes of each space group's standard setting. Each crystal was relaxed beforehand in r²SCAN+rVV10 in VASP. The learned potential PET-MAD ranked its faces and endings, and with D3 chose the arrangement, and but for magnetic metals and some other magnets set the film's thinning and inner displacements and each slab's far face, which DFT holds as they are. r²SCAN+rVV10 in our DFT code (PAW, 480 eV, dipole correction) relaxed up to 6 Å on each side of the interface, and the same atoms of each slab alone, for up to three pairs of endings. The values are those of the pair with the highest work of separation less the cost of its two cuts, which is the potential's less what the bare slabs gain in DFT. Band edges are those of the unstrained bulk crystals in HSE06, plus any spin–orbit shift from r²SCAN in VASP, lined up by the atoms' potentials in each slab's middle, and followed to the interface along any field there.", "check_against_measurements": {"summary": "The valence offsets were compared with published measurements on 103 pairs, whatever face was measured, and the conduction offsets on 40, many of them derived from measured gaps. They were 0.91 and 0.93 eV off (root mean square). Half of the valence offsets were within 0.38 eV, but 19 missed by over 1 eV, and the worst by 3.9 eV. Sorted afterwards, those with a face that is said to be made neutral by a partly filled plane, or with a warning of a field, did no better than predicting no change, and those with a gap of over 6 eV were about 1.2 eV off. The work and the dipole are unchecked. About a fifth of the library was added after this comparison: most of its magnets, ordered alloys and semimetals, every crystal of over 24 atoms, and those with Pr, Nd or a noble gas.", "properties": {"valence offset": {"bar": "missed, with a mean error in a change of 0.92 eV, against a bar of 0.35 and 1.76 for predicting no change", "least_change_taken_as_resolved": "0.95 eV"}, "conduction offset": {"bar": "missed, with a mean error in a change of 0.70 eV, against a bar of 0.35 and 1.42 for predicting no change", "least_change_taken_as_resolved": "0.95 eV"}}}, "known_limit": "Our DFT code often warns that a k-mesh, which is shifted off Γ, lacks the crystal's symmetry. For 107 bulk crystals with that warning, the HSE06 gaps were within 0.1 eV of VASP's. Its effect on the slabs is untested.", "warnings": ["Spin–orbit coupling may close or invert SnSb₂Te₄'s gap, which these edges don't allow for, so they may be out by a few tenths of an eV.", "Nothing tests how far the two crystals would react in time, or whether this interface could be grown. Other faces, endings or oxygen contents can give very different values."], "caution": "Some of these results are doubtful; see the notes after them.", "substrate": {"formula": "SnSb2Te4", "space_group": "R-3m", "lattice_lengths_A": [4.333, 4.333, 42.31], "face": "(0001)", "cells_in_the_ending": 1, "outer_planes_before_relaxing": "Te, Sb at 1.7 Å", "on_the_relaxed_bare_face": "each element's outermost atom lies at a depth of 0.0 Å for Te, 1.7 Å for Sb and 5.5 Å for Sn", "hse06_gap_eV": 0.22, "r2scan_rvv10_gap_without_spin_orbit_coupling_eV": 0.43, "spin_orbit_coupling_included": true, "bare_ionisation_energy_eV": 4.78, "bare_electron_affinity_eV": 4.56}, "film": {"formula": "La2Zr2O7", "space_group": "Fd-3m", "lattice_lengths_A": [10.784, 10.784, 10.784], "face": "(110)", "cells_in_the_ending": 1, "outer_planes_before_relaxing": "O₂, LaZr at 0.3 Å, O₂ at 0.7 Å, La₂Zr₂O₆ at 2.2 Å (the cut goes through a plane of O₄, and leaves it partly filled, with O₂)", "on_the_relaxed_bare_face": "each element's outermost atom lies at a depth of 0.0 Å for O, 0.2 Å for La and 0.3 Å for Zr", "note": "The lattice lengths are the unstrained crystal's, and the bare levels the strained film's.", "hse06_gap_eV": 5.55, "r2scan_rvv10_gap_without_spin_orbit_coupling_eV": 4.49, "spin_orbit_coupling_included": true, "bare_ionisation_energy_eV": 6.68, "bare_electron_affinity_eV": 1.13}, "fit": "2 cells of La₂Zr₂O₇(110) on 10 of SnSb₂Te₄(0001), with [1-10] along [10-10], in 162.6 Å² and 360 atoms; the film is strained by +0.4% and −1.6% in the plane and +0.5% along its normal", "values": {"valence_offset_eV": -1.91, "conduction_offset_eV": 3.41, "work_of_separation_J_per_m2": 0.26, "shortest_distance_across_A": 3.22, "interface_dipole_eV": -0.01, "alignment": "straddling (type I), with the lower conduction edge in SnSb₂Te₄ and the higher valence edge in SnSb₂Te₄"}, "standard_errors": {}, "definitions": {"valence_offset_eV": "The film's valence edge less the substrate's.", "conduction_offset_eV": "The film's conduction edge less the substrate's.", "work_of_separation_J_per_m2": "The energy to part the interface into two relaxed slabs, with the film still strained.", "shortest_distance_across_A": "The shortest distance between an atom of the substrate and one of the film.", "interface_dipole_eV": "How far joining raises the film's levels against the substrate's, from where a common vacuum level puts them."}, "search": ["the learned potential PET-MAD, with D3's dispersion, relaxed 32 placings, and has a work of separation of 0.31 J/m² for this one", "SnSb₂Te₄ ends, before relaxing and in one cell of its face, in Te, Sb at 1.7 Å", "La₂Zr₂O₇ ends, before relaxing and in one cell of its face, in O₂, LaZr at 0.3 Å, O₂ at 0.7 Å, La₂Zr₂O₆ at 2.2 Å (the cut goes through a plane of O₄, and leaves it partly filled, with O₂)"], "other_endings": [], "bonding": "shortest distance across 3.22 Å (O–Te, the film's atom first); contacts within 1.17 times their covalent radii and 0.7 Å of both atoms' shortest: Zr–Te 1.2 per nm² at 3.23–3.32 Å, La–Te 1.2 per nm² at 3.36–3.38 Å", "structure": {"cell_A": [[0.0, 7.505, 0.0], [-21.665, 0.0, 0.0], [0.0, 0.0, 60.48]], "symbols": "Te Sb Te Sn Te Sb Te Te Sb Te Sn Te Sb Te Te Sb Te Sn Te Sb Te Te Sb Te Sn Te Sb Te Te Sb Te Sn Te Sb Te Te Sb Te Sn Te Sb Te Te Sb Te Sn Te Sb Te Te Sb Te Sn Te Sb Te Te Sb Te Sn Te Sb Te Te Sb Te Sn Te Sb Te Te Sb Te Sn Te Sb Te Te Sb Te Sn Te Sb Te Te Sb Te Sn Te Sb Te Te Sb Te Sn Te Sb Te Te Sb Te Sn Te Sb Te Te Sb Te Sn Te Sb Te Te Sb Te Sn Te Sb Te Te Sb Te Sn Te Sb Te Te Sb Te Sn Te Sb Te Te Sb Te Sn Te Sb Te O O La Zr O O La La Zr Zr O O O O O O O O O O La La Zr Zr O O O O La La Zr Zr O O O O O O O O O O La La Zr Zr O O O O La La Zr Zr O O O O O O O O O O La La Zr Zr O O O O La La Zr Zr O O O O O O O O O O La La Zr Zr O O O O La La Zr Zr O O O O O O O O La Zr O O O O La Zr O O La La Zr Zr O O O O O O O O O O La La Zr Zr O O O O La La Zr Zr O O O O O O O O O O La La Zr Zr O O O O La La Zr Zr O O O O O O O O O O La La Zr Zr O O O O La La Zr Zr O O O O O O O O O O La La Zr Zr O O O O La La Zr Zr O O O O O O O O La Zr O O", "substrate_atoms": 140, "positions_from_the_learned_potential_A": [[-15.16, 1.25, 6.56], [-17.33, 0.01, 8.23], [-17.33, 2.5, 10.21], [-15.17, 1.25, 12.08], [-17.33, 0.0, 13.96], [-17.33, 2.5, 15.94], [-15.17, 1.25, 17.6], [-17.33, 0.0, 20.67], [-17.33, 2.5, 22.33], [-15.17, 1.25, 24.31], [-17.33, -0.0, 26.19], [-17.34, 2.47, 28.04], [-15.17, 1.22, 29.98], [-15.27, 3.71, 31.66], [-17.33, 5.01, 6.56], [-19.49, 3.76, 8.23], [-19.5, 6.26, 10.21], [-17.33, 5.0, 12.08], [-19.5, 3.75, 13.96], [-19.5, 6.25, 15.94], [-17.33, 5.0, 17.6], [-19.5, 3.75, 20.67], [-19.5, 6.25, 22.33], [-17.33, 5.0, 24.31], [-19.5, 3.75, 26.19], [-19.51, 6.28, 28.05], [-17.4, 4.96, 30.01], [-17.4, 7.47, 31.56], [-10.83, 1.25, 6.56], [-12.99, 0.01, 8.23], [-13.0, 2.5, 10.21], [-10.83, 1.25, 12.08], [-13.0, 0.0, 13.96], [-13.0, 2.5, 15.94], [-10.83, 1.25, 17.6], [-13.0, 0.0, 20.67], [-13.0, 2.5, 22.33], [-10.83, 1.25, 24.31], [-13.0, -0.0, 26.19], [-12.97, 2.52, 28.11], [-10.81, 1.37, 30.12], [-10.83, 3.84, 31.82], [-13.0, 5.01, 6.56], [-15.16, 3.76, 8.23], [-15.17, 6.26, 10.21], [-13.0, 5.0, 12.08], [-15.17, 3.75, 13.96], [-15.17, 6.25, 15.94], [-13.0, 5.0, 17.6], [-15.17, 3.75, 20.67], [-15.17, 6.25, 22.33], [-13.0, 5.0, 24.31], [-15.17, 3.75, 26.19], [-15.16, 6.23, 28.08], [-12.96, 5.08, 30.11], [-13.07, 0.03, 31.79], [-6.5, 1.25, 6.56], [-8.66, 0.01, 8.23], [-8.67, 2.5, 10.21], [-6.5, 1.25, 12.08], [-8.67, 0.0, 13.96], [-8.67, 2.5, 15.94], [-6.5, 1.25, 17.6], [-8.67, 0.0, 20.67], [-8.67, 2.5, 22.33], [-6.5, 1.25, 24.31], [-8.67, -0.0, 26.19], [-8.71, 2.5, 28.13], [-6.53, 1.23, 29.99], [-6.39, 3.71, 31.6], [-8.66, 5.01, 6.56], [-10.83, 3.76, 8.23], [-10.83, 6.26, 10.21], [-8.67, 5.0, 12.08], [-10.83, 3.75, 13.96], [-10.83, 6.25, 15.94], [-8.67, 5.0, 17.6], [-10.83, 3.75, 20.67], [-10.83, 6.25, 22.33], [-8.67, 5.0, 24.31], [-10.83, 3.75, 26.19], [-10.84, 6.26, 28.2], [-8.72, 5.13, 30.12], [-8.61, 0.06, 31.81], [-2.16, 1.25, 6.56], [-4.33, 0.01, 8.23], [-4.33, 2.5, 10.21], [-2.17, 1.25, 12.08], [-4.33, 0.0, 13.96], [-4.33, 2.5, 15.94], [-2.17, 1.25, 17.6], [-4.33, 0.0, 20.67], [-4.33, 2.5, 22.33], [-2.17, 1.25, 24.31], [-4.33, -0.0, 26.19], [-4.33, 2.47, 28.03], [-2.06, 1.3, 29.99], [-2.14, 3.75, 31.72], [-4.33, 5.01, 6.56], [-6.5, 3.76, 8.23], [-6.5, 6.26, 10.21], [-4.33, 5.0, 12.08], [-6.5, 3.75, 13.96], [-6.5, 6.25, 15.94], [-4.33, 5.0, 17.6], [-6.5, 3.75, 20.67], [-6.5, 6.25, 22.33], [-4.33, 5.0, 24.31], [-6.5, 3.75, 26.19], [-6.51, 6.22, 28.05], [-4.26, 4.92, 29.94], [-4.26, 7.47, 31.51], [-19.5, 1.25, 6.56], [-21.66, 0.01, 8.23], [-0.0, 2.5, 10.21], [-19.5, 1.25, 12.08], [-21.66, 0.0, 13.96], [-0.0, 2.5, 15.94], [-19.5, 1.25, 17.6], [-21.66, 0.0, 20.67], [-21.66, 2.5, 22.33], [-19.5, 1.25, 24.31], [0.0, 0.0, 26.19], [-21.66, 2.54, 28.07], [-19.59, 1.35, 30.02], [-19.55, 3.79, 31.76], [-21.66, 5.01, 6.56], [-2.16, 3.76, 8.23], [-2.17, 6.26, 10.21], [-21.66, 5.0, 12.08], [-2.17, 3.75, 13.96], [-2.17, 6.25, 15.94], [-0.0, 5.0, 17.6], [-2.17, 3.75, 20.67], [-2.17, 6.25, 22.33], [-0.0, 5.0, 24.31], [-2.17, 3.75, 26.19], [-2.15, 6.27, 28.03], [-21.66, 5.05, 30.08], [-0.01, 0.05, 31.75], [-6.76, 1.77, 53.92], [-6.77, 5.18, 53.92], [-5.26, 7.24, 53.7], [-5.66, 3.48, 53.58], [-14.95, 4.94, 53.33], [-14.95, 2.02, 53.32], [-8.15, 5.39, 51.91], [-8.15, 1.57, 51.9], [-13.68, 5.26, 51.77], [-13.68, 1.7, 51.76], [-6.5, 7.23, 51.86], [-9.36, 3.48, 51.77], [-12.71, 3.48, 51.9], [-13.98, 7.23, 52.23], [-6.35, 3.48, 51.75], [-9.7, 7.23, 51.83], [-14.95, 5.08, 50.24], [-12.2, 5.67, 50.33], [-12.2, 1.29, 50.32], [-14.95, 1.88, 50.24], [-10.84, 3.48, 50.05], [-5.6, 7.23, 49.79], [-5.5, 3.48, 49.85], [-10.8, 7.23, 50.05], [-6.78, 1.92, 49.56], [-9.5, 1.27, 49.55], [-9.5, 5.69, 49.54], [-6.78, 5.05, 49.56], [-13.57, 1.6, 48.0], [-13.57, 5.36, 48.0], [-8.15, 1.6, 48.01], [-8.15, 5.36, 48.0], [-12.2, 3.48, 48.01], [-14.94, 7.23, 48.0], [-7.25, 7.23, 48.0], [-9.05, 3.48, 48.01], [-11.74, 7.22, 48.01], [-4.57, 3.49, 48.0], [-9.49, 1.28, 46.42], [-6.81, 1.93, 46.42], [-6.8, 5.04, 46.42], [-9.5, 5.68, 46.42], [-5.44, 7.23, 46.09], [-10.86, 3.48, 46.09], [-10.86, 7.23, 46.09], [-5.44, 3.48, 46.09], [-12.22, 5.68, 45.76], [-14.91, 5.03, 45.76], [-14.92, 1.93, 45.76], [-12.22, 1.28, 45.76], [-8.15, 5.36, 44.17], [-8.15, 1.6, 44.17], [-13.57, 5.36, 44.17], [-13.57, 1.6, 44.17], [-6.78, 7.23, 44.17], [-9.52, 3.48, 44.17], [-12.67, 3.48, 44.17], [-14.46, 7.23, 44.17], [-6.32, 3.47, 44.17], [-9.98, 7.24, 44.17], [-14.91, 5.03, 42.58], [-12.22, 5.68, 42.59], [-12.22, 1.29, 42.58], [-14.92, 1.92, 42.58], [-10.86, 3.48, 42.26], [-5.44, 7.23, 42.26], [-5.44, 3.48, 42.26], [-10.86, 7.23, 42.26], [-6.81, 1.93, 41.93], [-9.49, 1.28, 41.93], [-9.5, 5.68, 41.93], [-6.8, 5.04, 41.93], [-13.57, 1.6, 40.34], [-13.57, 5.36, 40.34], [-8.15, 1.6, 40.34], [-8.15, 5.36, 40.34], [-12.2, 3.48, 40.34], [-14.94, 7.23, 40.34], [-7.25, 7.23, 40.34], [-9.05, 3.48, 40.34], [-11.74, 7.22, 40.34], [-4.57, 3.49, 40.34], [-9.49, 1.26, 38.81], [-6.77, 1.92, 38.82], [-6.77, 5.05, 38.8], [-9.49, 5.7, 38.81], [-5.6, 7.24, 38.55], [-10.85, 3.47, 38.29], [-10.81, 7.23, 38.3], [-5.5, 3.48, 38.47], [-12.19, 5.64, 38.07], [-14.93, 5.1, 38.12], [-14.94, 1.87, 38.11], [-12.21, 1.3, 38.07], [-8.17, 5.38, 36.48], [-8.19, 1.57, 36.4], [-13.65, 5.26, 36.6], [-13.67, 1.69, 36.58], [-6.57, 7.25, 36.54], [-9.41, 3.48, 36.55], [-12.69, 3.47, 36.44], [-13.85, 7.22, 36.09], [-6.38, 3.47, 36.6], [-9.75, 7.23, 36.52], [-14.98, 4.96, 35.1], [-14.99, 1.99, 35.08], [-5.31, 7.24, 34.65], [-5.7, 3.49, 34.73], [-6.83, 1.76, 34.48], [-6.84, 5.22, 34.53], [-17.59, 1.77, 53.92], [-17.6, 5.18, 53.92], [-16.09, 7.24, 53.7], [-16.49, 3.48, 53.58], [-4.12, 4.94, 53.33], [-4.12, 2.02, 53.32], [-18.99, 5.39, 51.91], [-18.99, 1.57, 51.9], [-2.85, 5.26, 51.77], [-2.85, 1.7, 51.76], [-17.33, 7.23, 51.86], [-20.19, 3.48, 51.77], [-1.88, 3.48, 51.9], [-3.15, 7.23, 52.23], [-17.18, 3.48, 51.75], [-20.53, 7.23, 51.83], [-4.12, 5.08, 50.24], [-1.37, 5.67, 50.33], [-1.37, 1.29, 50.32], [-4.12, 1.88, 50.24], [-0.01, 3.48, 50.05], [-16.43, 7.23, 49.79], [-16.33, 3.48, 49.85], [-21.63, 7.23, 50.05], [-17.61, 1.92, 49.56], [-20.33, 1.27, 49.55], [-20.33, 5.69, 49.54], [-17.61, 5.05, 49.56], [-2.74, 1.6, 48.0], [-2.74, 5.36, 48.0], [-18.98, 1.6, 48.01], [-18.98, 5.36, 48.0], [-1.37, 3.48, 48.01], [-4.11, 7.23, 48.0], [-18.09, 7.23, 48.0], [-19.88, 3.48, 48.01], [-0.91, 7.22, 48.01], [-15.4, 3.49, 48.0], [-20.33, 1.28, 46.42], [-17.64, 1.93, 46.42], [-17.63, 5.04, 46.42], [-20.33, 5.68, 46.42], [-16.27, 7.23, 46.09], [-0.03, 3.48, 46.09], [-0.03, 7.23, 46.09], [-16.27, 3.48, 46.09], [-1.39, 5.68, 45.76], [-4.08, 5.03, 45.76], [-4.08, 1.93, 45.76], [-1.39, 1.28, 45.76], [-18.98, 5.36, 44.17], [-18.98, 1.6, 44.17], [-2.74, 5.36, 44.17], [-2.73, 1.6, 44.17], [-17.61, 7.23, 44.17], [-20.35, 3.48, 44.17], [-1.84, 3.48, 44.17], [-3.63, 7.23, 44.17], [-17.15, 3.47, 44.17], [-20.82, 7.24, 44.17], [-4.08, 5.03, 42.58], [-1.39, 5.68, 42.59], [-1.38, 1.29, 42.58], [-4.08, 1.92, 42.58], [-0.03, 3.48, 42.26], [-16.28, 7.23, 42.26], [-16.28, 3.48, 42.26], [-0.03, 7.23, 42.26], [-17.64, 1.93, 41.93], [-20.33, 1.28, 41.93], [-20.33, 5.68, 41.93], [-17.63, 5.04, 41.93], [-2.74, 1.6, 40.34], [-2.74, 5.36, 40.34], [-18.98, 1.6, 40.34], [-18.98, 5.36, 40.34], [-1.37, 3.48, 40.34], [-4.11, 7.23, 40.34], [-18.09, 7.23, 40.34], [-19.88, 3.48, 40.34], [-0.91, 7.22, 40.34], [-15.4, 3.49, 40.34], [-20.33, 1.26, 38.81], [-17.61, 1.92, 38.79], [-17.6, 5.04, 38.8], [-20.33, 5.7, 38.82], [-16.44, 7.23, 38.55], [-0.01, 3.49, 38.27], [-21.62, 7.23, 38.28], [-16.32, 3.48, 38.46], [-1.37, 5.67, 38.01], [-4.11, 5.09, 38.1], [-4.11, 1.88, 38.12], [-1.37, 1.3, 38.02], [-18.97, 5.38, 36.37], [-18.95, 1.58, 36.44], [-2.86, 5.26, 36.57], [-2.86, 1.7, 36.58], [-17.31, 7.22, 36.47], [-20.19, 3.48, 36.56], [-1.88, 3.48, 36.42], [-3.14, 7.24, 36.1], [-17.16, 3.49, 36.59], [-20.52, 7.23, 36.51], [-4.18, 4.94, 35.06], [-4.19, 2.04, 35.08], [-15.99, 7.17, 34.61], [-16.49, 3.46, 34.69], [-17.68, 1.84, 34.46], [-17.61, 5.17, 34.44]], "relaxed_positions_A": [[-15.16, 1.25, 6.56], [-17.33, 0.01, 8.23], [-17.33, 2.5, 10.21], [-15.17, 1.25, 12.08], [-17.33, 0.0, 13.96], [-17.33, 2.5, 15.94], [-15.17, 1.25, 17.6], [-17.33, 0.0, 20.67], [-17.33, 2.5, 22.33], [-15.17, 1.25, 24.31], [-17.33, 0.0, 26.19], [-17.34, 2.48, 28.05], [-15.18, 1.25, 30.02], [-15.21, 3.74, 31.68], [-17.33, 5.01, 6.56], [-19.49, 3.76, 8.23], [-19.5, 6.26, 10.21], [-17.33, 5.0, 12.08], [-19.5, 3.75, 13.96], [-19.5, 6.25, 15.94], [-17.33, 5.0, 17.6], [-19.5, 3.75, 20.67], [-19.5, 6.25, 22.33], [-17.33, 5.0, 24.31], [-19.5, 3.75, 26.19], [-19.51, 6.26, 28.06], [-17.36, 5.0, 30.04], [-17.39, 7.5, 31.59], [-10.83, 1.25, 6.56], [-12.99, 0.01, 8.23], [-13.0, 2.5, 10.21], [-10.83, 1.25, 12.08], [-13.0, 0.0, 13.96], [-13.0, 2.5, 15.94], [-10.83, 1.25, 17.6], [-13.0, 0.0, 20.67], [-13.0, 2.5, 22.33], [-10.83, 1.25, 24.31], [-13.0, 0.0, 26.19], [-12.98, 2.51, 28.09], [-10.8, 1.33, 30.12], [-10.82, 3.82, 31.79], [-13.0, 5.01, 6.56], [-15.16, 3.76, 8.23], [-15.17, 6.26, 10.21], [-13.0, 5.0, 12.08], [-15.17, 3.75, 13.96], [-15.17, 6.25, 15.94], [-13.0, 5.0, 17.6], [-15.17, 3.75, 20.67], [-15.17, 6.25, 22.33], [-13.0, 5.0, 24.31], [-15.17, 3.75, 26.19], [-15.16, 6.23, 28.08], [-12.97, 5.07, 30.1], [-13.05, 0.03, 31.77], [-6.5, 1.25, 6.56], [-8.66, 0.01, 8.23], [-8.67, 2.5, 10.21], [-6.5, 1.25, 12.08], [-8.67, 0.0, 13.96], [-8.67, 2.5, 15.94], [-6.5, 1.25, 17.6], [-8.67, 0.0, 20.67], [-8.67, 2.5, 22.33], [-6.5, 1.25, 24.31], [-8.67, 0.0, 26.19], [-8.7, 2.51, 28.1], [-6.52, 1.29, 30.01], [-6.44, 3.74, 31.63], [-8.66, 5.01, 6.56], [-10.83, 3.76, 8.23], [-10.83, 6.26, 10.21], [-8.67, 5.0, 12.08], [-10.83, 3.75, 13.96], [-10.83, 6.25, 15.94], [-8.67, 5.0, 17.6], [-10.83, 3.75, 20.67], [-10.83, 6.25, 22.33], [-8.67, 5.0, 24.31], [-10.83, 3.75, 26.19], [-10.84, 6.27, 28.15], [-8.72, 5.12, 30.1], [-8.63, 0.06, 31.78], [-2.16, 1.25, 6.56], [-4.33, 0.01, 8.23], [-4.33, 2.5, 10.21], [-2.17, 1.25, 12.08], [-4.33, 0.0, 13.96], [-4.33, 2.5, 15.94], [-2.17, 1.25, 17.6], [-4.33, 0.0, 20.67], [-4.33, 2.5, 22.33], [-2.17, 1.25, 24.31], [-4.33, 0.0, 26.19], [-4.32, 2.48, 28.05], [-2.07, 1.32, 30.01], [-2.17, 3.76, 31.75], [-4.33, 5.01, 6.56], [-6.5, 3.76, 8.23], [-6.5, 6.26, 10.21], [-4.33, 5.0, 12.08], [-6.5, 3.75, 13.96], [-6.5, 6.25, 15.94], [-4.33, 5.0, 17.6], [-6.5, 3.75, 20.67], [-6.5, 6.25, 22.33], [-4.33, 5.0, 24.31], [-6.5, 3.75, 26.19], [-6.51, 6.23, 28.05], [-4.3, 4.95, 29.98], [-4.28, 7.51, 31.51], [-19.5, 1.25, 6.56], [-21.66, 0.01, 8.23], [-0.0, 2.5, 10.21], [-19.5, 1.25, 12.08], [-21.66, 0.0, 13.96], [0.0, 2.5, 15.94], [-19.5, 1.25, 17.6], [-21.66, 0.0, 20.67], [-21.66, 2.5, 22.33], [-19.5, 1.25, 24.31], [0.0, 0.0, 26.19], [-21.65, 2.54, 28.08], [-19.56, 1.36, 30.04], [-19.49, 3.78, 31.8], [-21.66, 5.01, 6.56], [-2.16, 3.76, 8.23], [-2.17, 6.26, 10.21], [-21.66, 5.0, 12.08], [-2.17, 3.75, 13.96], [-2.17, 6.25, 15.94], [0.0, 5.0, 17.6], [-2.17, 3.75, 20.67], [-2.17, 6.25, 22.33], [0.0, 5.0, 24.31], [-2.17, 3.75, 26.19], [-2.14, 6.26, 28.04], [-21.64, 5.02, 30.14], [0.01, 0.05, 31.75], [-6.77, 1.78, 53.93], [-6.77, 5.18, 53.93], [-5.26, 7.25, 53.71], [-5.66, 3.49, 53.59], [-14.96, 4.95, 53.34], [-14.96, 2.03, 53.33], [-8.16, 5.39, 51.92], [-8.16, 1.58, 51.91], [-13.69, 5.27, 51.78], [-13.69, 1.71, 51.77], [-6.5, 7.24, 51.87], [-9.36, 3.49, 51.78], [-12.72, 3.49, 51.91], [-13.99, 7.24, 52.24], [-6.35, 3.49, 51.76], [-9.7, 7.24, 51.84], [-14.95, 5.09, 50.25], [-12.21, 5.68, 50.34], [-12.21, 1.3, 50.33], [-14.95, 1.89, 50.25], [-10.85, 3.49, 50.06], [-5.6, 7.24, 49.8], [-5.5, 3.49, 49.86], [-10.8, 7.24, 50.05], [-6.78, 1.92, 49.57], [-9.5, 1.27, 49.56], [-9.5, 5.7, 49.55], [-6.78, 5.05, 49.57], [-13.57, 1.61, 48.01], [-13.57, 5.36, 48.01], [-8.16, 1.61, 48.01], [-8.15, 5.37, 48.01], [-12.2, 3.49, 48.01], [-14.94, 7.24, 48.01], [-7.26, 7.24, 48.01], [-9.05, 3.49, 48.02], [-11.74, 7.23, 48.01], [-4.57, 3.49, 48.01], [-9.5, 1.29, 46.42], [-6.81, 1.94, 46.43], [-6.81, 5.05, 46.42], [-9.51, 5.68, 46.43], [-5.45, 7.24, 46.1], [-10.86, 3.49, 46.1], [-10.87, 7.24, 46.1], [-5.45, 3.49, 46.1], [-12.23, 5.69, 45.77], [-14.92, 5.04, 45.77], [-14.92, 1.93, 45.77], [-12.22, 1.29, 45.77], [-8.16, 5.36, 44.18], [-8.16, 1.61, 44.18], [-13.57, 5.36, 44.18], [-13.57, 1.61, 44.18], [-6.79, 7.24, 44.18], [-9.53, 3.49, 44.18], [-12.68, 3.49, 44.18], [-14.47, 7.24, 44.18], [-6.33, 3.48, 44.18], [-9.99, 7.25, 44.18], [-14.91, 5.04, 42.59], [-12.23, 5.69, 42.6], [-12.22, 1.29, 42.59], [-14.92, 1.93, 42.59], [-10.86, 3.49, 42.27], [-5.45, 7.24, 42.26], [-5.45, 3.49, 42.27], [-10.86, 7.24, 42.27], [-6.81, 1.93, 41.94], [-9.5, 1.29, 41.94], [-9.51, 5.69, 41.94], [-6.81, 5.04, 41.94], [-13.57, 1.61, 40.35], [-13.57, 5.36, 40.35], [-8.16, 1.61, 40.35], [-8.15, 5.37, 40.35], [-12.2, 3.49, 40.35], [-14.94, 7.24, 40.35], [-7.26, 7.24, 40.35], [-9.05, 3.49, 40.35], [-11.74, 7.23, 40.35], [-4.57, 3.49, 40.35], [-9.5, 1.28, 38.79], [-6.78, 1.93, 38.8], [-6.78, 5.05, 38.8], [-9.5, 5.7, 38.79], [-5.6, 7.24, 38.56], [-10.84, 3.48, 38.32], [-10.82, 7.24, 38.31], [-5.5, 3.49, 38.49], [-12.21, 5.65, 38.06], [-14.95, 5.11, 38.1], [-14.96, 1.88, 38.09], [-12.21, 1.32, 38.06], [-8.2, 5.4, 36.47], [-8.2, 1.58, 36.46], [-13.66, 5.27, 36.59], [-13.66, 1.71, 36.58], [-6.61, 7.25, 36.55], [-9.42, 3.49, 36.55], [-12.71, 3.49, 36.42], [-13.89, 7.24, 36.09], [-6.38, 3.49, 36.6], [-9.77, 7.24, 36.51], [-14.97, 4.97, 35.06], [-14.98, 2.0, 35.05], [-5.29, 7.22, 34.7], [-5.68, 3.48, 34.76], [-6.81, 1.77, 34.45], [-6.8, 5.22, 34.47], [-17.6, 1.78, 53.93], [-17.61, 5.18, 53.93], [-16.09, 7.25, 53.71], [-16.49, 3.49, 53.59], [-4.13, 4.95, 53.34], [-4.13, 2.03, 53.33], [-18.99, 5.39, 51.92], [-18.99, 1.58, 51.91], [-2.86, 5.27, 51.78], [-2.85, 1.71, 51.77], [-17.33, 7.24, 51.87], [-20.2, 3.49, 51.78], [-1.88, 3.49, 51.91], [-3.16, 7.24, 52.24], [-17.18, 3.49, 51.76], [-20.53, 7.24, 51.84], [-4.12, 5.09, 50.25], [-1.37, 5.68, 50.34], [-1.38, 1.3, 50.33], [-4.12, 1.89, 50.25], [-0.01, 3.49, 50.06], [-16.44, 7.24, 49.8], [-16.33, 3.49, 49.86], [-21.64, 7.24, 50.05], [-17.61, 1.92, 49.57], [-20.33, 1.27, 49.56], [-20.33, 5.7, 49.55], [-17.62, 5.05, 49.57], [-2.74, 1.61, 48.01], [-2.74, 5.36, 48.01], [-18.99, 1.61, 48.01], [-18.99, 5.37, 48.01], [-1.37, 3.49, 48.01], [-4.11, 7.24, 48.01], [-18.09, 7.24, 48.01], [-19.88, 3.49, 48.02], [-0.91, 7.23, 48.01], [-15.41, 3.49, 48.01], [-20.33, 1.29, 46.42], [-17.64, 1.94, 46.43], [-17.64, 5.05, 46.42], [-20.34, 5.68, 46.43], [-16.28, 7.24, 46.1], [-0.03, 3.49, 46.1], [-0.03, 7.24, 46.1], [-16.28, 3.49, 46.1], [-1.4, 5.69, 45.77], [-4.08, 5.04, 45.77], [-4.09, 1.93, 45.77], [-1.39, 1.29, 45.77], [-18.99, 5.36, 44.18], [-18.99, 1.61, 44.18], [-2.74, 5.36, 44.18], [-2.74, 1.61, 44.18], [-17.62, 7.24, 44.18], [-20.36, 3.49, 44.18], [-1.84, 3.49, 44.18], [-3.64, 7.24, 44.18], [-17.16, 3.48, 44.18], [-20.82, 7.25, 44.18], [-4.08, 5.04, 42.59], [-1.4, 5.69, 42.6], [-1.39, 1.29, 42.59], [-4.09, 1.93, 42.59], [-0.03, 3.49, 42.27], [-16.28, 7.24, 42.26], [-16.28, 3.49, 42.27], [-0.03, 7.24, 42.27], [-17.64, 1.93, 41.94], [-20.33, 1.29, 41.94], [-20.34, 5.69, 41.94], [-17.64, 5.04, 41.94], [-2.74, 1.61, 40.35], [-2.74, 5.36, 40.35], [-18.99, 1.61, 40.35], [-18.99, 5.37, 40.35], [-1.37, 3.49, 40.35], [-4.11, 7.24, 40.35], [-18.09, 7.24, 40.35], [-19.88, 3.49, 40.35], [-0.91, 7.23, 40.35], [-15.41, 3.49, 40.35], [-20.33, 1.28, 38.79], [-17.62, 1.93, 38.79], [-17.62, 5.05, 38.79], [-20.33, 5.7, 38.79], [-16.43, 7.25, 38.56], [-0.01, 3.49, 38.3], [-21.64, 7.24, 38.3], [-16.33, 3.49, 38.49], [-1.37, 5.66, 38.03], [-4.12, 5.1, 38.09], [-4.12, 1.88, 38.1], [-1.38, 1.31, 38.04], [-18.99, 5.39, 36.45], [-18.99, 1.59, 36.43], [-2.84, 5.27, 36.57], [-2.85, 1.7, 36.58], [-17.37, 7.25, 36.49], [-20.22, 3.49, 36.54], [-1.88, 3.48, 36.42], [-3.14, 7.24, 36.1], [-17.18, 3.49, 36.59], [-20.56, 7.24, 36.51], [-4.15, 4.94, 35.03], [-4.16, 2.03, 35.05], [-16.03, 7.22, 34.67], [-16.5, 3.49, 34.74], [-17.64, 1.83, 34.4], [-17.61, 5.18, 34.41]], "largest_force_eV_per_A": 0.031}, "notes_on_the_results": {"warnings": ["La₂Zr₂O₇'s bare levels, and so the dipole, are those of its partly filled plane, and may be far from a real surface's. So may the line-up, where the crystals hardly bond."]}, "run_times": ["structure search with the learned potential PET-MAD and D3 (360 atoms): 819 s on 16 vCPUs (AMD EPYC).", "r²SCAN+rVV10 potentials and edges of a bulk crystal in our DFT code, 2 runs (7 to 22 atoms): 6 to 9 s each on 16 vCPUs (AMD EPYC).", "HSE06 band edges of a bulk crystal in our DFT code (7 atoms): 11 s on 16 vCPUs (AMD EPYC).", "HSE06 band edges of a bulk crystal in our DFT code (22 atoms): 13 s on 60 vCPUs (AMD EPYC).", "r²SCAN+rVV10 relaxation of a slab in our DFT code (360 atoms): 3,776 s on 60 vCPUs (Intel Xeon).", "r²SCAN+rVV10 single point of a slab in our DFT code (360 atoms): 5,687 s on 60 vCPUs (Intel Xeon).", "r²SCAN+rVV10 relaxation of a slab in our DFT code, 2 runs (140 to 220 atoms): 187 to 242 s each on 16 vCPUs (AMD EPYC, Intel Xeon).", "r²SCAN+rVV10 single point of a slab in our DFT code, 2 runs (140 to 220 atoms): 180 to 458 s each on 16 vCPUs (AMD EPYC, Intel Xeon)."]}